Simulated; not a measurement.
{"property": "nucleation of a metal on a surface: a small cluster, flat against heaped", "metal": "In", "atoms": 3, "substrate": "Ru(0001)", "series": ["In clusters on Ru(0001), by the number of atoms", "Clusters of 3 atoms on Ru(0001), by the metal", "Clusters of 3 In atoms, by the substrate"], "slab": "The slab was cut from the bulk crystal, and its lowest 32 atoms are held. Its cell has 64 atoms.", "method": "Plane-wave PAW DFT, with a dipole correction, a 3×3 k-mesh and 0.15 eV of Gaussian smearing, from which the energies are extrapolated to none. r²SCAN+rVV10 (cutoff 450 eV) chose the structures. RPBE (420 eV) and PBEsol (420 eV) relaxed those again wherever they give a value, with no wider search. Each of these has its own lattice constant, with r²SCAN+rVV10's c/a. In the DFT code each final energy had a search for lower electronic states with collinear spins, which doesn't try every magnetic order. There is no spin–orbit, zero-point or thermal term, and no vibrations were calculated. The free atom is in each method's lowest state, which needn't be the real atom's.", "search": "The learned potentials PET-MAD-S v1.6.0 and PET-OMat-S v1.0.0 (with D3) relaxed 200 random, grown and altered starts, and any that split or came within 4.3 Å of its periodic image was dropped. r²SCAN+rVV10 at 450 eV on a 2×2 k-mesh shifted off Γ began to relax 9 of their low structures, and went on with 5, of which 2 had the full settings. A potential also chose some of the relaxations' steps, but every structure here ends on DFT's own forces (at most 0.06 eV/Å, or 0.08 in the other relaxed methods).", "definitions": "A cluster is heaped if an atom sits on top of others, or stands over 1.2 Å above one and clearly further from the slab, so an upright one counts. Any other is called flat, and can be tilted, puckered or even three-dimensional. Either may be a saddle. One under which a bond of the slab has parted counts apart, as reacted. Reactions, alloying and defects weren't searched for. But for their difference, the energies are of the lower of flat and heaped, and a positive binding is a gain.", "known_errors": "This method missed our own marks against measurements. In r²SCAN+rVV10, dimers' binding on metals had a median error of 47% (0.09 eV; always guessing the measured median gives 34%), too strong in 6 of 14, with the right sign in 10 of 11 changes over 0.1 eV. Lone atoms' binding, nearly all on metals, had a median error of 26% (0.53 eV; always guessing the measured median gives 15%), too strong in 21 of 26, with the right sign in 48 of 62 changes over 0.1 eV. Whether the flat cluster of six is the lower gave the observed wetting in 50 of 59 pairs, and wrongly said 'wets' in 9 and 'does not wet' in 0, while guessing that metals alone are wetted gets 50. No nitride, silica or passivated face was among these. A search of twice the effort from another seed, on 25 random pairs of this sort, ended over 0.1 eV lower for 8 of 129 structures and as much higher for 1 (by at most 1.2 eV, or 11% of that one's binding against free atoms). It found 6 forms that the first hadn't, and missed 3. With a denser mesh (and a metal one layer thicker) or a wider sheet, the binding per atom of 12 clusters of four against free atoms moved by at most 0.09 eV (2%). Heaped less flat moved by at most 0.11 eV (10% of its mean size), but for one case whose new search missed the lowest heap, by 2.0 eV.", "doubts": ["Some of these results are doubtful; see the notes after them."], "energies_eV": {"binding per atom, against lone adatoms": {"r²SCAN+rVV10": 0.11, "RPBE": 0.04, "PBEsol": 0.11}, "binding of the last atom, against a lone adatom": {"r²SCAN+rVV10": 0.26, "RPBE": 0.11, "PBEsol": 0.28}, "binding per atom, against free atoms": {"r²SCAN+rVV10": 3.63, "RPBE": 2.74, "PBEsol": 3.63}}, "agreement_on_the_sign": {"binding per atom, against lone adatoms": "too close to tell, as a value is within 0.04 eV of zero"}, "forms_not_found": {"heaped": "Of the heaped structures that r²SCAN+rVV10 followed, 1 became flat."}, "structures_in_r²SCAN+rVV10": {"surface_cell_ang": [[10.79, 0.0], [5.39, 9.34]], "flat": {"shape": "planar", "raised_atoms": 0, "distances_between_neighbours_ang": [3.08, 3.08, 3.08], "each_atom's_nearest_in_the_slab_ang": ["Ru 2.69, Ru 2.85, Ru 2.85", "Ru 2.69, Ru 2.85, Ru 2.85", "Ru 2.69, Ru 2.85, Ru 2.85"], "heights_over_the_clean_slab's_highest_atom_but_H_ang": [2.31, 2.31, 2.31], "largest_move_of_a_slab_atom_but_H_ang": 0.04, "bader_charge_e": 0.79, "atoms'_Hirshfeld_moments_muB": [0.0, 0.0, 0.0], "moment_of_the_cell_muB": 0.0, "work_function_eV": 4.54, "binding_within_the_cluster_lifted_off_and_frozen_eV": 3.04, "binding_of_that_frozen_cluster_to_the_slab_eV": 7.84, "distance_to_its_periodic_image_ang": 7.7, "atoms_from_its_middle_ang": ["In 1.54 0.89 0.00", "In -1.54 0.89 0.00", "In 0.00 -1.78 0.00"], "nearest_slab_atoms_ang": ["Ru 2.73 1.58 -2.31", "Ru -2.73 1.58 -2.31", "Ru 0.00 -3.15 -2.31", "Ru -1.37 -0.79 -2.29", "Ru 1.37 -0.79 -2.29", "Ru 0.00 1.59 -2.29"]}}, "lone_adatom": {"binding_against_the_free_atom_eV": {"r²SCAN+rVV10": 3.52, "RPBE": 2.7, "PBEsol": 3.51}, "in_r²SCAN+rVV10": {"each_atom's_nearest_in_the_slab_ang": ["Ru 2.74, Ru 2.74, Ru 2.74"], "heights_over_the_clean_slab's_highest_atom_but_H_ang": [2.21], "largest_move_of_a_slab_atom_but_H_ang": 0.08, "bader_charge_e": 0.37, "atoms'_Hirshfeld_moments_muB": [0.0], "moment_of_the_cell_muB": 0.0, "work_function_eV": 4.76}}, "free_atom's_unpaired_electrons": {"r²SCAN+rVV10": 1.0, "RPBE": 1.0, "PBEsol": 1.0}, "clean_slab_in_r²SCAN+rVV10": {"work_function_eV": 5.15}, "other_runs": "Those of the lone adatom, the clean slab and the other references are in this pair's record of two atoms, and each smaller cluster's in its own.", "notes_on_the_results": {"doubts": ["The program questioned the state or energy of the lone adatom in r²SCAN+rVV10 (unconfirmed_nonmagnetic_state), the flat cluster of 2 in r²SCAN+rVV10 (unconfirmed_nonmagnetic_state) and the flat cluster in r²SCAN+rVV10 (unconfirmed_nonmagnetic_state)."]}, "run_times": ["search for a cluster's structures on the learned potential PET-MAD-S v1.6.0 (67 atoms): 467 s on 8 vCPUs (AMD EPYC).", "search for a cluster's structures on the learned potential PET-OMat-S v1.0.0 (67 atoms): 253 s on 8 vCPUs (AMD EPYC).", "r²SCAN+rVV10 points of a first look at a cluster (first steps chosen on PET-MAD-S v1.6.0, corrected to them), in the DFT code, 4 runs (67 atoms): 57 to 62 s each on 8 vCPUs (AMD EPYC).", "r²SCAN+rVV10 points of a first look at a cluster (first steps chosen on PET-OMat-S v1.0.0, corrected to them), in the DFT code, 5 runs (67 atoms): 56 to 66 s each on 8 vCPUs (AMD EPYC).", "r²SCAN+rVV10 points that relax a cluster (first steps chosen on PET-OMat-S v1.0.0, corrected to them), in the DFT code (67 atoms): 214 s on 8 vCPUs (AMD EPYC).", "r²SCAN+rVV10 points that relax a cluster, with the search for lower states (first steps chosen on PET-OMat-S v1.0.0, corrected to them), in the DFT code (67 atoms): 929 s on 16 vCPUs (AMD EPYC).", "r²SCAN+rVV10 points that relax a cluster, with the search for lower states (first steps chosen on PET-MAD-S v1.6.0, corrected to them), in the DFT code (67 atoms): 989 s on 16 vCPUs (AMD EPYC).", "RPBE points that relax a cluster, with the search for lower states (first steps chosen on PET-OMat-S v1.0.0, corrected to them), in the DFT code (67 atoms): 706 s on 16 vCPUs (Intel Xeon).", "PBEsol points that relax a cluster, with the search for lower states (first steps chosen on PET-OMat-S v1.0.0, corrected to them), in the DFT code (67 atoms): 599 s on 16 vCPUs (Intel Xeon).", "r²SCAN+rVV10 single points of a cluster lifted off its slab, with the search for lower states, in the DFT code (3 atoms): 120 s on 8 vCPUs (AMD EPYC)."]}